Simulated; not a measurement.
{"material": "Fd-3m TiW(100) [bcc (100)] on Fm-3m PbSe(100)", "family": "metals on semiconductors and insulators", "design": {"substrate": "PbSe", "film": "TiW", "fit": 1}, "method": "One abrupt interface between two stoichiometric slabs in vacuum, at 0 K, with the film strained to the substrate. Indices are on the axes of each space group's standard setting. Each crystal was relaxed beforehand in r²SCAN+rVV10 in VASP. The learned potential PET-MAD ranked its faces and endings, and with D3 chose the arrangement, and but for magnetic metals and some other magnets set the film's thinning and inner displacements and each slab's far face, which DFT holds as they are. r²SCAN+rVV10 in our DFT code (PAW, 480 eV, dipole correction) relaxed up to 6 Å on each side of the interface, and the same atoms of each slab alone, for up to three pairs of endings. The values are those of the pair with the highest work of separation less the cost of its two cuts, which is the potential's less what the bare slabs gain in DFT. Band edges are those of the unstrained bulk crystals in HSE06, plus any spin–orbit shift, lined up by the atoms' potentials in each slab's middle, and followed to the interface along any field there. The spin–orbit shifts of PbSe are HSE06's own, on that build. They're how far the whole zone's edges move, against the mean potential, when the coupling is turned on.", "check_against_measurements": {"summary": "The barriers were compared with published measurements on 249 pairs, whatever face was measured and with a pair's two barriers related by its measured gap, and were 0.45 eV off for electrons and 0.53 for holes (root mean square), with the largest misses on wide gaps. Their differences between two substrates under one metal beat predicting none, though for electrons only narrowly without the gaps of over 5 eV, but those between two metals on one substrate didn't: they were 0.44 eV off against 0.38, though 70% of those measured at 0.2 eV or more had the right sign. The works were compared with those of 62 pairs, mostly from liquid drops on ceramics or glass and then raised by 28% (the median by which the solid metals' calculated surface energies exceed their liquids' measured surface tensions), and were 0.76 J/m² too high on average, most of all on nitrides, SiC and diamond, and their differences were worse than predicting none (1.04 against 0.54 J/m²). The dipole is unchecked. Where two metals' barriers were calculated to differ by 0.65 eV or more, the measured difference was typically a third of that, so a ranking of metals is the calculation's, and may not hold in real contacts. The 25 electron barriers that were calculated at 0.6 eV or less, with 1.5 eV or more for holes, were 0.5 eV too low on average. About a fifth of the library was added after this comparison: most of its magnets, ordered alloys and semimetals, every crystal of over 24 atoms, and those with Pr, Nd or a noble gas. Eleven electron barriers with those metals, seven of them Cr's, were then 0.77 eV off, or 0.43 without Cr on BN, which was 2.2 eV too low. Three more were stopped unfinished.", "properties": {"electron barrier": {"bar": "missed, with an error in a change of substrate of 0.63 eV, against a bar of 0.40 and 1.31 for predicting no change", "least_change_taken_as_resolved": "0.65 eV"}, "hole barrier": {"bar": "missed, with an error in a change of substrate of 0.80 eV, against a bar of 0.40 and 1.71 for predicting no change", "least_change_taken_as_resolved": "0.8 eV"}}, "failed": {"a barrier's change between two metals on one substrate": "an error of 0.44 eV, against a bar of 0.40 and 0.38 for predicting no change", "work of separation": "an error in a change of 1.04 J/m², against a bar of 0.45 and 0.54 for predicting no change"}}, "known_limit": "Against measurements of liquid metals on crystals with a gap, this method's works of separation did worse than predicting no change. They are those of ideal, clean faces, and can be many times the measured ones, above all on diamond, SiC and nitrides. Our DFT code often warns that a k-mesh, which is shifted off Γ, lacks the crystal's symmetry. For 107 bulk crystals with that warning, the HSE06 gaps were within 0.1 eV of VASP's. Its effect on the slabs is untested.", "warnings": ["TiW is a small ordered cell, which stands for a crystal whose mixed atoms are usually disordered.", "Nothing tests how far the two crystals would react in time, or whether this interface could be grown. Other faces, endings or oxygen contents can give very different values."], "caution": "Some of these results are doubtful; see the notes after them.", "substrate": {"formula": "PbSe", "space_group": "Fm-3m", "lattice_lengths_A": [6.145, 6.145, 6.145], "face": "(100)", "cells_in_the_ending": 1, "outer_planes_before_relaxing": "PbSe, PbSe at 3.1 Å", "on_the_relaxed_bare_face": "each element's outermost atom lies at a depth of 0.0 Å for Se and 0.0 Å for Pb", "hse06_gap_eV": 0.15, "r2scan_rvv10_gap_without_spin_orbit_coupling_eV": 0.57, "spin_orbit_coupling_included": true, "bare_ionisation_energy_eV": 4.46, "bare_electron_affinity_eV": 4.3}, "film": {"formula": "TiW", "space_group": "Fd-3m", "lattice_lengths_A": [6.341, 6.341, 6.341], "face": "(100)", "cells_in_the_ending": 1, "outer_planes_before_relaxing": "TiW, TiW at 1.6 Å", "on_the_relaxed_bare_face": "each element's outermost atom lies at a depth of 0.0 Å for Ti and 0.2 Å for W", "note": "The lattice lengths are the unstrained crystal's, and the bare levels the strained film's.", "bare_work_function_eV": 4.07}, "fit": "1 cell of TiW(100) on 1 of PbSe(100), with [01-1] along [011], in 18.9 Å² and 32 atoms; the film is strained by −3.1% and −3.1% in the plane and +3.8% along its normal", "values": {"electron_barrier_eV": null, "hole_barrier_eV": null, "work_of_separation_J_per_m2": 2.33, "shortest_distance_across_A": 2.52, "interface_dipole_eV": null}, "standard_errors": {"electron_barrier_eV": null, "hole_barrier_eV": null, "interface_dipole_eV": null}, "definitions": {"electron_barrier_eV": "The substrate's conduction edge less the Fermi level.", "hole_barrier_eV": "The Fermi level less the substrate's valence edge.", "work_of_separation_J_per_m2": "The energy to part the interface into two relaxed slabs, with the film still strained.", "shortest_distance_across_A": "The shortest distance between an atom of the substrate and one of the film.", "interface_dipole_eV": "How far joining raises the film's levels against the substrate's, from where a common vacuum level puts them.", "standard_errors": "Rough allowances for tied endings, a field in a slab, charge in r²SCAN's bands or a semimetal's gap on the k-mesh. They aren't statistical, and leave out the method's own error."}, "search": ["the learned potential PET-MAD, with D3's dispersion, relaxed 32 placings, and has a work of separation of 2.61 J/m² for this one", "PbSe ends, before relaxing and in one cell of its face, in PbSe, PbSe at 3.1 Å", "TiW ends, before relaxing and in one cell of its face, in TiW, TiW at 1.6 Å", "TiW's indices are on its ordered cell's axes, and its (100) is the (100) face of its parent bcc"], "other_endings": [], "bonding": "shortest distance across 2.52 Å (Ti–Se, the film's atom first); contacts within 1.17 times their covalent radii and 0.7 Å of both atoms' shortest: Ti–Se 15.9 per nm² at 2.52–2.95 Å, W–Se 10.6 per nm² at 2.60 Å, Ti–Pb 10.6 per nm² at 3.13 Å, W–Pb 10.6 per nm² at 3.23 Å", "structure": {"cell_A": [[4.345, 0.0, 0.0], [0.0, 4.345, 0.0], [0.0, 0.0, 48.0]], "symbols": "Pb Se Pb Se Pb Se Pb Se Pb Se Pb Se Pb Se Pb Se Ti W Ti W Ti W Ti W Ti W Ti W Ti W Ti W", "substrate_atoms": 16, "positions_from_the_learned_potential_A": [[2.17, 2.17, 6.58], [4.34, 4.34, 6.56], [4.34, 4.34, 9.46], [2.17, 2.17, 9.46], [2.17, 2.17, 12.67], [0.0, 0.0, 12.67], [0.0, 0.0, 15.74], [2.17, 2.17, 15.74], [2.17, 2.17, 18.81], [0.0, 0.0, 18.81], [0.0, 0.0, 21.88], [2.17, 2.17, 21.88], [2.18, 2.17, 24.9], [0.0, 4.34, 24.86], [2.17, 4.31, 27.65], [4.34, 2.14, 28.7], [2.16, 4.31, 41.44], [0.0, 2.13, 41.18], [4.34, 4.3, 39.76], [2.17, 2.13, 39.75], [4.34, 2.13, 38.13], [2.17, 4.31, 38.1], [2.17, 2.13, 36.48], [4.34, 4.31, 36.48], [2.17, 4.31, 34.85], [4.34, 2.13, 34.85], [4.34, 4.31, 33.19], [2.17, 2.13, 33.21], [4.34, 2.14, 31.61], [2.17, 4.31, 31.57], [2.17, 2.13, 29.93], [4.34, 4.31, 30.06]], "relaxed_positions_A": [[2.17, 2.17, 6.58], [4.34, 4.34, 6.56], [4.34, 4.34, 9.46], [2.17, 2.17, 9.46], [2.17, 2.17, 12.67], [0.0, 0.0, 12.67], [0.0, 0.0, 15.74], [2.17, 2.17, 15.74], [2.17, 2.17, 18.81], [0.0, 0.0, 18.81], [0.0, 0.0, 21.88], [2.17, 2.17, 21.88], [2.18, 2.16, 24.85], [0.0, 4.34, 24.87], [2.17, 4.31, 27.66], [4.34, 2.14, 28.63], [2.17, 4.31, 41.45], [0.01, 2.13, 41.19], [4.34, 4.31, 39.77], [2.17, 2.13, 39.76], [4.35, 2.14, 38.15], [2.17, 4.31, 38.12], [2.17, 2.14, 36.49], [4.34, 4.31, 36.49], [2.17, 4.31, 34.86], [4.34, 2.14, 34.86], [4.34, 4.31, 33.16], [2.17, 2.14, 33.19], [4.34, 2.14, 31.58], [2.17, 4.31, 31.57], [2.17, 2.14, 29.91], [4.34, 4.31, 30.05]], "largest_force_eV_per_A": 0.02}, "notes_on_the_results": {"warnings": ["Spin–orbit coupling may close or invert PbSe's gap, so its edges may be out by a few tenths of an eV.", "The joined cell has rearranged, moving an atom of Se in PbSe by 2.3 Å, and another search could end elsewhere.", "The comparison with measurements had no search of the whole zone, and took every spin–orbit shift from r²SCAN, so it doesn't test how the edges of PbSe are found here."], "why_null": "Values of electron_barrier_eV, hole_barrier_eV and interface_dipole_eV that aren't known to be sound are left out."}, "run_times": ["structure search with the learned potential PET-MAD and D3 (32 atoms): 107 s on 16 vCPUs (AMD EPYC).", "r²SCAN+rVV10 potentials and edges of a bulk crystal in our DFT code (2 atoms): 4 s on 16 vCPUs (AMD EPYC).", "HSE06 band edges of a bulk crystal in our DFT code (2 atoms): 6 s on 16 vCPUs (AMD EPYC).", "r²SCAN+rVV10 relaxation of a slab in our DFT code, 3 runs (16 to 32 atoms): 27 to 103 s each on 16 vCPUs (AMD EPYC, Intel Xeon).", "r²SCAN+rVV10 single point of a slab in our DFT code, 3 runs (16 to 32 atoms): 17 to 52 s each on 16 vCPUs (AMD EPYC, Intel Xeon).", "HSE06 band edges of PbSe, at listed points and over the zone, in our DFT code (2 atoms): 9 s on 16 vCPUs (Intel Xeon).", "HSE06 band edges of PbSe over the zone, without and with spin–orbit coupling, each started from r²SCAN, in our DFT code (2 atoms): 41 s on 16 vCPUs (Intel Xeon)."]}